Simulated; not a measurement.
{"property": "nucleation of a metal on a surface: a small cluster, flat against heaped", "metal": "W", "atoms": 4, "substrate": "bare TiN(111), ending in Ti", "series": ["W clusters on bare TiN(111), ending in Ti, by the number of atoms", "Clusters of 4 atoms on bare TiN(111), ending in Ti, by the metal", "Clusters of 4 W atoms, by the substrate"], "slab": "The slab was cut from the bulk crystal, with 7 atomic layers, of which 4 are Ti. The lowest 3 are held at the bulk's places. A held layer of O covers its back. Its cell has 96 atoms. This slab's lowest state is magnetic in r²SCAN+rVV10, and more weakly so in RPBE, which wasn't checked against a measurement.", "method": "Plane-wave PAW DFT, with a dipole correction, a 3×3 k-mesh and 0.15 eV of Gaussian smearing, from which the energies are extrapolated to none. PBEsol (cutoff 510 eV) chose the structures. r²SCAN+rVV10 (570 eV) and RPBE (510 eV) relaxed those again wherever they give a value, with no wider search. All are on r²SCAN+rVV10's lattice. In the DFT code each final energy had a search for lower electronic states with collinear spins, which doesn't try every magnetic order. There is no spin–orbit, zero-point or thermal term, and no vibrations were calculated. The free atom is in each method's lowest state, which needn't be the real atom's.", "search": "The learned potentials PET-MAD-S v1.6.0 and PET-OMat-S v1.0.0 (with D3) and a third one relaxed 450 random, grown and altered starts, and any that split or came within 4.3 Å of its periodic image was dropped. PBEsol at 450 eV on a 2×2 k-mesh shifted off Γ began to relax 16 of their low structures, and went on with 6, of which 2 had the full settings. A potential also chose some of the relaxations' steps, but every structure here ends on DFT's own forces (at most 0.06 eV/Å, or 0.08 in the other relaxed methods).", "definitions": "A cluster is heaped if an atom sits on top of others, or stands over 1.2 Å above one and clearly further from the slab, so an upright one counts. Any other is called flat, and can be tilted, puckered or even three-dimensional. Either may be a saddle. One under which a bond of the slab has parted counts apart, as reacted. Reactions, alloying and defects weren't searched for. But for their difference, the energies are of the lower of flat and heaped, and a positive binding is a gain.", "known_errors": "This method missed our own marks against measurements. In r²SCAN+rVV10, dimers' binding on metals had a median error of 47% (0.09 eV; always guessing the measured median gives 34%), too strong in 6 of 14, with the right sign in 10 of 11 changes over 0.1 eV. Lone atoms' binding, nearly all on metals, had a median error of 26% (0.53 eV; always guessing the measured median gives 15%), too strong in 21 of 26, with the right sign in 48 of 62 changes over 0.1 eV. Whether the flat cluster of six is the lower gave the observed wetting in 50 of 59 pairs, and wrongly said 'wets' in 9 and 'does not wet' in 0, while guessing that metals alone are wetted gets 50. No nitride, silica or passivated face was among these. A search of twice the effort from another seed, on 25 random pairs of this sort, ended over 0.1 eV lower for 8 of 129 structures and as much higher for 1 (by at most 1.2 eV, or 11% of that one's binding against free atoms). It found 6 forms that the first hadn't, and missed 3. With a denser mesh (and a metal one layer thicker) or a wider sheet, the binding per atom of 12 clusters of four against free atoms moved by at most 0.09 eV (2%). Heaped less flat moved by at most 0.11 eV (10% of its mean size), but for one case whose new search missed the lowest heap, by 2.0 eV.", "doubts": ["Some of these results are doubtful; see the notes after them."], "energies_eV": {"heaped less flat, for the whole cluster (positive if flat is lower)": {"PBEsol": 1.36, "r²SCAN+rVV10": 1.44, "RPBE": 1.17}, "binding per atom, against lone adatoms": {"PBEsol": 1.31, "r²SCAN+rVV10": 1.29, "RPBE": 1.2}, "binding of the last atom, against a lone adatom": {"PBEsol": 1.94, "r²SCAN+rVV10": 1.95, "RPBE": 1.71}, "energy per atom over the bulk metal": {"PBEsol": 1.55, "r²SCAN+rVV10": 1.66, "RPBE": 1.37}, "binding per atom, against free atoms": {"PBEsol": 7.59, "r²SCAN+rVV10": 6.69, "RPBE": 6.29}, "binding against two clusters, of 2 and 2 atoms": {"PBEsol": 1.74, "r²SCAN+rVV10": 1.9, "RPBE": 1.57}}, "agreement_on_the_sign": {"heaped less flat, for the whole cluster (positive if flat is lower)": "all 3 methods agree", "binding per atom, against lone adatoms": "all 3 methods agree"}, "structures_in_PBEsol": {"surface_cell_ang": [[10.35, 0.0], [-5.17, 8.96]], "flat": {"shape": "planar", "raised_atoms": 0, "distances_between_neighbours_ang": [2.45, 2.46, 2.48, 2.49, 2.89], "each_atom's_nearest_in_the_slab_ang": ["Ti 2.60, Ti 2.64", "Ti 2.60, Ti 2.64", "Ti 2.57, Ti 2.57", "Ti 2.59, Ti 2.59, Ti 2.91"], "heights_over_the_clean_slab's_highest_atom_but_H_ang": [2.11, 2.11, 2.17, 2.14], "largest_move_of_a_slab_atom_but_H_ang": 0.14, "bader_charge_e": -2.16, "atoms'_Hirshfeld_moments_muB": [0.0, 0.0, 0.0, 0.0], "moment_of_the_cell_muB": 0.0, "work_function_eV": 3.79, "binding_within_the_cluster_lifted_off_and_frozen_eV": 15.56, "binding_of_that_frozen_cluster_to_the_slab_eV": 14.8, "distance_to_its_periodic_image_ang": 6.3, "atoms_from_its_middle_ang": ["W 1.26 -0.71 -0.02", "W -1.25 0.72 -0.02", "W 1.00 1.73 0.03", "W -1.01 -1.74 0.01"], "nearest_slab_atoms_ang": ["Ti 2.44 1.35 -2.06", "Ti -0.05 2.79 -2.06", "Ti -0.08 -2.98 -2.06", "Ti -2.55 -1.56 -2.06", "Ti -0.05 -0.09 -2.18", "Ti 2.48 -1.57 -2.20", "Ti -2.61 1.37 -2.20", "N 0.81 1.40 -3.31"]}, "heaped": {"shape": "three-dimensional", "raised_atoms": 1, "distances_between_neighbours_ang": [2.35, 2.35, 2.35, 2.89, 2.89, 2.89], "each_atom's_nearest_in_the_slab_ang": ["Ti 2.64, Ti 2.64, Ti 2.72", "Ti 2.64, Ti 2.64, Ti 2.72", "Ti 2.64, Ti 2.64, Ti 2.72", "Ti 4.06"], "heights_over_the_clean_slab's_highest_atom_but_H_ang": [2.07, 2.07, 2.07, 3.72], "largest_move_of_a_slab_atom_but_H_ang": 0.07, "bader_charge_e": -1.85, "atoms'_Hirshfeld_moments_muB": [0.0, 0.0, 0.0, 0.0], "moment_of_the_cell_muB": 0.0, "work_function_eV": 4.08, "binding_within_the_cluster_lifted_off_and_frozen_eV": 15.13, "binding_of_that_frozen_cluster_to_the_slab_eV": 13.87, "distance_to_its_periodic_image_ang": 8.0, "atoms_from_its_middle_ang": ["W 0.83 -1.44 -0.41", "W -1.67 0.00 -0.41", "W 0.83 1.44 -0.41", "W 0.00 0.00 1.24"], "nearest_slab_atoms_ang": ["Ti 1.68 0.00 -2.45", "Ti -0.84 1.45 -2.45", "Ti -0.84 -1.45 -2.45", "Ti 1.70 2.94 -2.52", "Ti 1.70 -2.94 -2.52", "Ti -3.39 0.00 -2.52"]}}, "lone_adatom": {"binding_against_the_free_atom_eV": {"PBEsol": 6.28, "r²SCAN+rVV10": 5.4, "RPBE": 5.09}, "in_PBEsol": {"each_atom's_nearest_in_the_slab_ang": ["Ti 2.48, Ti 2.48, Ti 2.48"], "heights_over_the_clean_slab's_highest_atom_but_H_ang": [1.85], "largest_move_of_a_slab_atom_but_H_ang": 0.09, "bader_charge_e": -0.87, "atoms'_Hirshfeld_moments_muB": [-0.4], "moment_of_the_cell_muB": 3.4, "work_function_eV": 4.37}}, "free_atom's_unpaired_electrons": {"PBEsol": 6.0, "r²SCAN+rVV10": 6.0, "RPBE": 6.0}, "bulk_metal_cohesive_energy_eV": {"PBEsol": 9.14, "r²SCAN+rVV10": 8.35, "RPBE": 7.66}, "clean_slab_in_PBEsol": {"work_function_eV": 4.6}, "other_runs": "Those of the lone adatom, the clean slab and the other references are in this pair's record of two atoms, and each smaller cluster's in its own.", "notes_on_the_results": {"doubts": ["Under the lone adatom, the slab's own moment changed by -3 μB in PBEsol.", "Under the flat cluster of 3, the slab's own moment changed by -7 μB in PBEsol.", "Under the flat cluster, the slab's own moment changed by -7 μB in PBEsol.", "Under the heaped cluster, the slab's own moment changed by -7 μB in PBEsol.", "The program questioned the state or energy of the lone adatom in PBEsol (unconfirmed_state), the lone adatom in r²SCAN+rVV10 (unconfirmed_state), the lone adatom in RPBE (unconfirmed_state), the flat cluster in r²SCAN+rVV10 (unconfirmed_state), the flat cluster in RPBE (unconfirmed_state), the heaped cluster in r²SCAN+rVV10 (unconfirmed_state) and the heaped cluster in RPBE (unconfirmed_state).", "The clean slab is magnetic in PBEsol, r²SCAN+rVV10 and RPBE, which may be an artefact, and the energies there include whatever of that magnetism the metal quenches."]}, "run_times": ["relaxations with a learned potential, and not DFT, 5 runs (100 atoms): 1 to 13 s each on one shared H100.", "search for a cluster's structures on the learned potential PET-MAD-S v1.6.0 (100 atoms): 446 s on 8 vCPUs (AMD EPYC).", "search for a cluster's structures on the learned potential PET-OMat-S v1.0.0 (100 atoms): 430 s on 8 vCPUs (AMD EPYC).", "PBEsol points of a first look at a cluster, in the DFT code, 9 runs (100 atoms): 171 to 256 s each on 16 vCPUs (AMD EPYC).", "PBEsol points of a first look at a cluster (first steps chosen on PET-MAD-S v1.6.0, corrected to them), in the DFT code, 3 runs (100 atoms): 184 to 212 s each on 16 vCPUs (AMD EPYC).", "PBEsol points of a first look at a cluster (first steps chosen on PET-OMat-S v1.0.0, corrected to them), in the DFT code, 4 runs (100 atoms): 193 to 238 s each on 16 vCPUs (AMD EPYC).", "PBEsol points that relax a cluster (first steps chosen on PET-OMat-S v1.0.0, corrected to them), in the DFT code, 3 runs (100 atoms): 356 to 623 s each on 16 vCPUs (AMD EPYC).", "PBEsol points that relax a cluster, in the DFT code (100 atoms): 104 s on 16 vCPUs (AMD EPYC).", "PBEsol points that relax a cluster (first steps chosen on PET-MAD-S v1.6.0, corrected to them), in the DFT code, 2 runs (100 atoms): 101 to 332 s each on 16 vCPUs (AMD EPYC).", "PBEsol points that relax a cluster, with the search for lower states (first steps chosen on PET-OMat-S v1.0.0, corrected to them), in the DFT code (100 atoms): 339 s on 32 vCPUs (AMD EPYC).", "PBEsol points that relax a cluster, with the search for lower states (first steps chosen on PET-MAD-S v1.6.0, corrected to them), in the DFT code (100 atoms): 357 s on 32 vCPUs (AMD EPYC).", "r²SCAN+rVV10 points that relax a cluster, with the search for lower states (first steps chosen on PET-OMat-S v1.0.0, corrected to them), in the DFT code (100 atoms): 1,007 s on 32 vCPUs (AMD EPYC).", "RPBE points that relax a cluster, with the search for lower states (first steps chosen on PET-OMat-S v1.0.0, corrected to them), in the DFT code (100 atoms): 540 s on 32 vCPUs (AMD EPYC).", "PBEsol single points of a cluster lifted off its slab, with the search for lower states, in the DFT code, 2 runs (4 atoms): 54 to 70 s each on 8 vCPUs (AMD EPYC).", "r²SCAN+rVV10 points that relax a cluster, with the search for lower states (first steps chosen on PET-MAD-S v1.6.0, corrected to them), in the DFT code (100 atoms): 1,320 s on 32 vCPUs (AMD EPYC).", "RPBE points that relax a cluster, with the search for lower states (first steps chosen on PET-MAD-S v1.6.0, corrected to them), in the DFT code (100 atoms): 760 s on 32 vCPUs (AMD EPYC)."]}